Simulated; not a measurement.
{"interface": "coincidence interface of Ir(111) with Ta-terminated WC-type TaN(0001)", "series": ["Clean interfaces of Ir(111) with liners and caps", "Clean interfaces of conductors with Ta-terminated WC-type TaN(0001)"], "method": "Plane-wave PAW r²SCAN in our DFT code, at 0 K, with a smooth cutoff centred on 570 eV. The cell is a superlattice of 187 atoms and 102 Å², with no vacuum. The wire, Ir, has its own lattice, and its partner is strained to fit. The atoms and the period were relaxed with 3×3 k-points in the plane and 0.25 eV of Gaussian smearing. The works are from single points with 4×4 k-points and 0.2 eV, extrapolated to no smearing, each with a search for lower electronic states, magnetic ones included. The superlattice's k-points are staggered along z on purpose, for which our DFT code can warn of an asymmetric mesh. A parted cell has 13 Å of vacuum and a dipole correction, and was shaken and relaxed, with the atoms at the superlattice's second interface held. No reconstruction of a bare face was searched for. r²SCAN+rVV10, PBEsol and RPBE are single points on those structures, scaled to their own volumes of Ir.", "search": "The learned potentials PET-MAD-XS and PET-MAD proposed forms of a slab, in two independent searches. They made 60 relaxations and 96 short anneals, over translations of one crystal and over the number of Ir atoms at the interface. DFT's low forms then had 8 anneals of 20 ps on another learned potential. The orientation and the partner's termination were chosen, and not searched. The interface was kept sharp, so mixing and reaction weren't tried. r²SCAN relaxed 12 of the forms. The lowest (on the finer mesh, where several were close), or a more symmetric one within 0.03 eV of it, was closed into the superlattice, whose second interface is as cut. That was relaxed again when shaken, and with the potential's likeliest vacancies and extra Ir atoms. Nothing there was over 0.05 eV lower.", "known_errors": "On the same structures of nine interfaces with small repeats and no magnetic metal, two of them with compound wires, VASP's r²SCAN (with rVV10 for one), on other k-points, gave works of separation within 0.05 J/m², and within 1.4%, of our DFT code's. In 12 interfaces with elemental wires that were drawn at random, and in five on SiO2, further anneals of twice the length, from another seed, found no form over 0.05 eV lower. No conductor's thickness was tested. A real liner is often amorphous, off its formula, oxidised or mixed with the wire, and a small cell has no widely spaced misfit dislocations.", "lab_check": "This sort missed its lab check, of works of adhesion. Differences between pairs were off by 1.35 J/m², or 143% of their measured size. Ours was the weakest of the one to three interfaces that we calculated for a pair. Those are at 0 K, and their bare faces can be far more reactive than real ones, while most measurements were made hot.", "doubts": ["Some of these results are doubtful; see the notes after them."], "works": {"about": "The work of adhesion parts the two materials, and leaves a perfect face of Ir. It's also the work of separation. The last work parts the wire itself, and leaves its 16 nearest atoms in the cell on the partner, in the nearest minimum.", "work_of_adhesion_J_m2": {"r²SCAN": 6.1, "r²SCAN+rVV10": 6.84, "PBEsol": 6.23, "RPBE": 5.28}, "work_of_parting_within_the_wire_J_m2": {"r²SCAN": 3.76, "r²SCAN+rVV10": 4.63, "PBEsol": 4.13, "RPBE": 3.0}, "weaker_cut_by_the_works_of_separation_and_of_parting": {"within the wire": ["r²SCAN", "r²SCAN+rVV10", "PBEsol", "RPBE"]}}, "r²SCAN": {"surface_cells_of_wire_and_partner": [16, 13], "angle_between_their_shortest_lattice_vectors_deg": 13.9, "wire_strain_percent": 0, "partner_principal_strains_percent": [2.7, 2.7], "wire_thickness_A": 13.4, "partner_thickness_A": 10.9, "wire_atoms_in_a_full_layer": 16, "wire_atoms_added_at_the_interface": 0, "wires_outer_layers": [{"atoms": 16, "spacing_from_the_partners_first_layer_A": 2.27}], "pairs_across_the_interface": {"Ir-N": {"shortest_A": 3.61}, "Ir-Ta": {"shortest_A": 2.5, "within_3.73_A": {"pairs_per_nm2": 52.7, "mean_A": 3.01}}}, "layers": {"the wire's first layer": {"Ir": {"atoms": 16, "bader_charge_e": -0.45, "range_of_heights_A": 0.31}}, "the partner's first layer": {"Ta": {"atoms": 13, "bader_charge_e": 1.39, "range_of_heights_A": 0.04}}, "the wire's middle": {"Ir": {"atoms": 32, "bader_charge_e": 0.01}}, "the partner's middle": {"N": {"atoms": 13, "bader_charge_e": -1.67}, "Ta": {"atoms": 26, "bader_charge_e": 1.68}}}, "work_functions_of_the_bare_faces_eV": {"wire": 5.54, "partner, as strained": 5.05}, "sum_of_the_sizes_of_the_atoms_moments_muB": {"joined": 0.0, "parted between the materials": 4.9, "parted within the wire": 0.0}, "with_more_or_fewer_of_the_wires_atoms": {"about": "These are on the relaxations' mesh, with atoms taken from or given to bulk Ir. The search's slabs have only about 8 Å of the wire, with a free face, and could slide and rebuild. The defects began in the wire's first two layers, and were relaxed with the period and the second interface held, so the two can differ.", "lowest_formation_energy_found_in_the_superlattice_eV": {"vacancy": 1.15, "extra atom": 4.11}, "lowest_slab_found_by_atoms_added_eV": {"-3": 3.17, "-2": 2.4, "-1": 0.67, "0": 0.0, "+1": 3.83}}}, "structure": {"about": "The superlattice's repeat, relaxed in r²SCAN, in Å. The interface is at z = 12.16, with the wire below it, and x is the wire's [-101].", "cell": [[10.875, 0.0, 0.0], [-5.437, 9.418, 0.0], [-5.437, 3.139, 24.319]], "atoms": ["Ir 1.650 4.200 2.086", "Ir 0.257 6.538 2.086", "Ir 2.978 6.575 2.086", "Ir 5.732 1.825 2.094", "Ir 8.431 1.880 2.094", "Ir 7.035 4.190 2.094", "Ir -1.119 4.219 2.099", "Ir 1.658 8.926 2.099", "Ir 4.347 4.168 2.099", "Ir -2.504 6.542 2.130", "Ir 3.027 1.806 2.130", "Ir 4.363 8.965 2.130", "Ir 0.285 1.899 2.134", "Ir -1.053 8.871 2.134", "Ir 5.654 6.543 2.134", "Ir -3.809 8.910 2.200", "Ir 1.629 5.771 4.305", "Ir 7.079 1.056 4.310", "Ir 5.696 3.408 4.310", "Ir -2.451 3.430 4.310", "Ir 0.273 3.439 4.318", "Ir 0.287 8.111 4.318", "Ir 4.326 5.763 4.318", "Ir -1.086 5.774 4.321", "Ir 2.983 3.418 4.321", "Ir 2.989 8.120 4.321", "Ir 4.363 1.048 4.327", "Ir -1.086 1.082 4.327", "Ir -3.828 5.765 4.327", "Ir -2.440 8.117 4.354", "Ir 1.631 1.074 4.354", "Ir -5.180 8.122 4.354", "Ir 7.066 2.632 6.505", "Ir 4.329 2.649 6.525", "Ir 2.982 9.670 6.525", "Ir -2.425 4.993 6.525", "Ir 0.265 9.699 6.528", "Ir 5.712 4.988 6.528", "Ir -1.091 2.626 6.528", "Ir -2.451 9.705 6.546", "Ir -3.799 7.337 6.546", "Ir -5.176 9.688 6.546", "Ir -1.070 7.344 6.551", "Ir 1.616 2.647 6.551", "Ir 4.340 7.321 6.551", "Ir 0.279 4.988 6.561", "Ir 1.626 7.331 6.561", "Ir 2.981 4.993 6.561", "Ir 5.671 1.883 8.696", "Ir 8.413 1.798 8.696", "Ir 7.115 4.215 8.696", "Ir 2.959 1.860 8.744", "Ir 4.350 8.878 8.744", "Ir -2.423 6.574 8.744", "Ir 1.586 8.901 8.748", "Ir 4.361 4.243 8.748", "Ir -3.809 8.910 8.748", "Ir -1.061 4.169 8.748", "Ir -1.115 8.946 8.765", "Ir 5.750 6.559 8.765", "Ir 0.250 1.807 8.765", "Ir 0.260 6.547 8.793", "Ir 1.641 4.198 8.793", "Ir 2.985 6.568 8.793", "Ir 1.530 10.500 10.873", "Ir 5.773 3.492 10.873", "Ir -2.417 3.321 10.873", "Ir -1.123 10.596 11.004", "Ir -3.692 5.742 11.004", "Ir -6.611 10.393 11.004", "Ir -5.134 8.102 11.055", "Ir -2.446 8.167 11.055", "Ir -3.846 10.462 11.055", "Ir 0.183 8.096 11.059", "Ir 4.366 5.860 11.059", "Ir 0.338 3.356 11.059", "Ir 3.082 3.527 11.083", "Ir 2.845 8.151 11.083", "Ir -1.041 5.634 11.083", "Ir 1.629 5.771 11.185", "Ta -2.583 3.976 13.281", "Ta 5.289 3.020 13.281", "Ta 2.181 10.316 13.281", "Ta -3.809 8.910 13.281", "Ta -4.742 5.973 13.284", "Ta -0.449 1.769 13.284", "Ta -0.798 9.571 13.284", "Ta 4.188 8.138 13.289", "Ta 2.399 2.371 13.289", "Ta -1.701 6.804 13.289", "Ta 3.242 5.222 13.323", "Ta 1.297 7.443 13.323", "Ta 0.347 4.648 13.323", "N -2.547 10.104 14.733", "N -3.406 7.221 14.733", "N -5.473 9.406 14.733", "N -4.265 4.316 14.734", "N 0.398 10.812 14.734", "N -2.121 2.185 14.734", "N 3.695 3.576 14.773", "N 2.497 8.658 14.773", "N -1.305 5.079 14.773", "N 4.530 6.484 14.776", "N 0.795 2.902 14.776", "N -0.439 7.927 14.776", "N 1.629 5.771 14.795", "Ta -3.809 8.910 16.153", "Ta -2.564 3.846 16.157", "Ta 5.392 3.103 16.157", "Ta 2.058 10.364 16.157", "Ta -4.658 6.008 16.160", "Ta -5.897 11.096 16.160", "Ta -0.871 9.626 16.160", "Ta -6.731 8.192 16.163", "Ta 2.468 2.383 16.163", "Ta -1.725 6.738 16.163", "Ta 3.299 5.281 16.176", "Ta 1.217 7.462 16.176", "Ta 0.370 4.569 16.176", "N -2.549 10.111 17.595", "N -3.399 7.219 17.595", "N -5.478 9.401 17.595", "N -4.235 4.317 17.597", "N -6.318 6.496 17.597", "N 3.724 3.582 17.597", "N 2.476 8.680 17.597", "N 0.793 2.872 17.597", "N 0.383 10.837 17.597", "N -0.464 7.944 17.597", "N -1.314 5.051 17.597", "N -7.573 11.576 17.597", "N 1.629 5.771 17.598", "Ta 3.299 5.281 19.021", "Ta 1.218 7.462 19.021", "Ta 0.369 4.570 19.021", "Ta -6.730 8.192 19.029", "Ta -2.970 11.800 19.029", "Ta -1.725 6.739 19.029", "Ta -4.657 6.008 19.032", "Ta -5.898 11.096 19.032", "Ta -0.871 9.626 19.032", "Ta -3.809 8.910 19.032", "Ta -2.564 3.846 19.036", "Ta 5.392 3.102 19.036", "Ta -8.816 10.364 19.036", "N 1.629 5.771 20.401", "N -6.347 6.482 20.418", "N 0.795 2.905 20.418", "N -0.437 7.926 20.418", "N 3.692 3.577 20.423", "N 2.497 8.655 20.423", "N -1.303 5.081 20.423", "N -2.546 10.105 20.454", "N -3.405 7.219 20.454", "N -5.475 9.406 20.454", "N -4.267 4.310 20.462", "N 0.405 10.814 20.462", "N -7.564 11.607 20.462", "Ta 3.238 5.229 21.879", "Ta 1.294 7.435 21.879", "Ta 0.355 4.648 21.879", "Ta -3.809 8.910 21.890", "Ta -6.691 8.131 21.905", "Ta -3.043 11.796 21.905", "Ta -1.693 6.804 21.905", "Ta -4.751 5.972 21.906", "Ta -5.882 11.196 21.906", "Ta -0.793 9.563 21.906", "Ta -2.583 3.983 21.908", "Ta 5.283 3.018 21.908", "Ta -8.689 10.312 21.908", "Ir 1.629 5.771 24.042", "Ir -8.050 8.189 24.098", "Ir -1.063 5.597 24.098", "Ir 3.125 3.526 24.098", "Ir -6.483 5.896 24.122", "Ir 0.355 3.316 24.122", "Ir 0.139 8.101 24.122", "Ir -5.123 8.137 24.125", "Ir -2.482 8.158 24.125", "Ir -3.821 10.435 24.125", "Ir -3.694 5.772 24.177", "Ir -6.584 10.380 24.177", "Ir -1.148 10.579 24.177", "Ir -5.079 3.487 24.312", "Ir -9.352 10.521 24.312", "Ir -2.432 3.304 24.312"]}, "notes_on_the_results": {"doubts": ["For the parted cell our DFT code warned of lost_moment (in PBEsol and RPBE) and unconfirmed_state (in r²SCAN).", "For the cell that is parted in the wire our DFT code warned of unconfirmed_nonmagnetic_state (in r²SCAN)."]}, "run_times": ["search for the interface's forms with the learned potentials PET-MAD-XS and PET-MAD, 2 runs (155 atoms): 930 to 1,164 s each on 16 vCPUs (AMD EPYC).", "r²SCAN relaxation of a bulk crystal, in our DFT code, 2 runs (2 to 4 atoms): 11 to 18 s each on 8 vCPUs (AMD EPYC).", "r²SCAN relaxation, in our DFT code, 23 runs (152 to 188 atoms): 17 to 60 s each on one H200.", "anneals by molecular dynamics, and relaxations with a learned potential, and not DFT, 2 runs (154 to 155 atoms): 414 to 483 s each on one shared H100.", "r²SCAN single point, in our DFT code, 8 runs (155 to 187 atoms): 12 to 402 s each on one H200.", "search for the second interface's translation with the learned potential PET-MAD (187 atoms): 40 s on 8 vCPUs (AMD EPYC).", "search for vacancies and extra atoms with the learned potential PET-MAD (187 atoms): 192 s on 16 vCPUs (Intel Xeon).", "r²SCAN+rVV10 relaxation of a bulk crystal, in our DFT code (4 atoms): 14 s on 8 vCPUs (AMD EPYC).", "r²SCAN+rVV10 single point, in our DFT code, 3 runs (187 atoms): 79 to 403 s each on one H200.", "PBEsol relaxation of a bulk crystal, in our DFT code (4 atoms): 13 s on 8 vCPUs (AMD EPYC).", "PBEsol single point, in our DFT code, 3 runs (187 atoms): 46 to 58 s each on one H200.", "RPBE relaxation of a bulk crystal, in our DFT code (4 atoms): 10 s on 8 vCPUs (AMD EPYC).", "RPBE single point, in our DFT code, 3 runs (187 atoms): 45 to 76 s each on one H200."]}